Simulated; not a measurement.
{"material": "I4/mmm Sr₂TiO₄(001) on I4₁/amd In₂S₃(001)", "family": "junctions of semiconductors and insulators", "design": {"substrate": "In2S3", "film": "Sr2TiO4", "fit": 1}, "method": "One abrupt interface between two stoichiometric slabs in vacuum, at 0 K, with the film strained to the substrate. Indices are on the axes of each space group's standard setting. Each crystal was relaxed beforehand in r²SCAN+rVV10 in VASP. The learned potential PET-MAD ranked its faces and endings, and with D3 chose the arrangement, and but for magnetic metals and some other magnets set the film's thinning and inner displacements and each slab's far face, which DFT holds as they are. r²SCAN+rVV10 in our DFT code (PAW, 480 eV, dipole correction) relaxed up to 6 Å on each side of the interface, and the same atoms of each slab alone, for up to three pairs of endings. The values are those of the pair with the highest work of separation less the cost of its two cuts, which is the potential's less what the bare slabs gain in DFT. Band edges are those of the unstrained bulk crystals in HSE06, plus any spin–orbit shift from r²SCAN in VASP, lined up by the atoms' potentials in each slab's middle, and followed to the interface along any field there.", "check_against_measurements": {"summary": "The valence offsets were compared with published measurements on 103 pairs, whatever face was measured, and the conduction offsets on 40, many of them derived from measured gaps. They were 0.91 and 0.93 eV off (root mean square). Half of the valence offsets were within 0.38 eV, but 19 missed by over 1 eV, and the worst by 3.9 eV. Sorted afterwards, those with a face that is said to be made neutral by a partly filled plane, or with a warning of a field, did no better than predicting no change, and those with a gap of over 6 eV were about 1.2 eV off. The work and the dipole are unchecked. About a fifth of the library was added after this comparison: most of its magnets, ordered alloys and semimetals, every crystal of over 24 atoms, and those with Pr, Nd or a noble gas.", "properties": {"valence offset": {"bar": "missed, with a mean error in a change of 0.92 eV, against a bar of 0.35 and 1.76 for predicting no change", "least_change_taken_as_resolved": "0.95 eV"}, "conduction offset": {"bar": "missed, with a mean error in a change of 0.70 eV, against a bar of 0.35 and 1.42 for predicting no change", "least_change_taken_as_resolved": "0.95 eV"}}}, "known_limit": "Our DFT code often warns that a k-mesh, which is shifted off Γ, lacks the crystal's symmetry. For 107 bulk crystals with that warning, the HSE06 gaps were within 0.1 eV of VASP's. Its effect on the slabs is untested.", "warnings": ["Only those faces of In₂S₃ that have small cells were tried, so it may have one of lower energy.", "Nothing tests how far the two crystals would react in time, or whether this interface could be grown. Other faces, endings or oxygen contents can give very different values."], "substrate": {"formula": "In2S3", "space_group": "I4_1/amd", "lattice_lengths_A": [7.643, 7.643, 32.488], "face": "(001)", "cells_in_the_ending": 1, "outer_planes_before_relaxing": "In₂S₄, In at 1.3 Å, In₂S₄ at 2.8 Å", "on_the_relaxed_bare_face": "each element's outermost atom lies at a depth of 0.0 Å for S and 0.5 Å for In", "hse06_gap_eV": 1.93, "r2scan_rvv10_gap_without_spin_orbit_coupling_eV": 1.45, "spin_orbit_coupling_included": true, "bare_ionisation_energy_eV": 6.72, "bare_electron_affinity_eV": 4.79}, "film": {"formula": "Sr2TiO4", "space_group": "I4/mmm", "lattice_lengths_A": [3.881, 3.881, 12.579], "face": "(001)", "cells_in_the_ending": 1, "outer_planes_before_relaxing": "SrO, TiO₂ at 2.0 Å", "on_the_relaxed_bare_face": "each element's outermost atom lies at a depth of 0.0 Å for O, 0.2 Å for Sr and 2.0 Å for Ti", "note": "The lattice lengths are the unstrained crystal's, and the bare levels the strained film's.", "hse06_gap_eV": 3.53, "r2scan_rvv10_gap_without_spin_orbit_coupling_eV": 2.43, "spin_orbit_coupling_included": true, "bare_ionisation_energy_eV": 4.76, "bare_electron_affinity_eV": 1.23}, "fit": "4 cells of Sr₂TiO₄(001) on 1 of In₂S₃(001), with [100] along [010], in 58.4 Å² and 144 atoms; the film is strained by −1.5% and −1.5% in the plane and +1.2% along its normal", "values": {"valence_offset_eV": -1.43, "conduction_offset_eV": 0.18, "work_of_separation_J_per_m2": 1.05, "shortest_distance_across_A": 2.21, "interface_dipole_eV": -3.38, "alignment": "straddling (type I), with the lower conduction edge in In₂S₃ and the higher valence edge in In₂S₃"}, "standard_errors": {}, "definitions": {"valence_offset_eV": "The film's valence edge less the substrate's.", "conduction_offset_eV": "The film's conduction edge less the substrate's.", "work_of_separation_J_per_m2": "The energy to part the interface into two relaxed slabs, with the film still strained.", "shortest_distance_across_A": "The shortest distance between an atom of the substrate and one of the film.", "interface_dipole_eV": "How far joining raises the film's levels against the substrate's, from where a common vacuum level puts them."}, "search": ["the learned potential PET-MAD, with D3's dispersion, relaxed 32 placings, and has a work of separation of 1.04 J/m² for this one", "In₂S₃ ends, before relaxing and in one cell of its face, in In₂S₄, In at 1.3 Å, In₂S₄ at 2.8 Å", "Sr₂TiO₄ ends, before relaxing and in one cell of its face, in SrO, TiO₂ at 2.0 Å"], "other_endings": [], "bonding": "shortest distance across 2.21 Å (O–In, the film's atom first); contacts within 1.17 times their covalent radii and 0.7 Å of both atoms' shortest: O–In 3.4 per nm² at 2.21 Å, Sr–S 6.8 per nm² at 2.86–2.90 Å", "structure": {"cell_A": [[7.643, 0.0, 0.0], [0.0, 7.643, 0.0], [0.0, 0.0, 56.0]], "symbols": "S S In In S S In S S In In S S In S S In In S S S S In In S S In S S In In S S In S S In In S S S S In In S S In S S In In S S In S S In In S S O Sr Ti O O Sr O O Sr Ti O O Sr O O Sr Ti O O Sr O O Sr Ti O O Sr O O Sr Ti O O Sr O O Sr Ti O O Sr O O Sr Ti O O Sr O O Sr Ti O O Sr O O Sr Ti O O Sr O O Sr Ti O O Sr O O Sr Ti O O Sr O O Sr Ti O O Sr O", "substrate_atoms": 60, "positions_from_the_learned_potential_A": [[2.12, 3.82, 7.33], [5.52, 3.82, 7.33], [3.82, 5.73, 7.89], [3.82, 1.91, 7.9], [5.58, 7.64, 7.77], [2.06, 7.64, 7.77], [7.64, 3.82, 8.66], [3.82, 5.84, 10.42], [3.82, 1.8, 10.42], [5.81, 0.0, 10.31], [1.83, 7.64, 10.31], [0.0, 1.9, 10.31], [7.64, 5.74, 10.31], [3.82, 3.82, 11.8], [5.8, 0.0, 12.87], [1.84, 0.0, 12.87], [0.0, 1.76, 13.0], [0.0, 5.88, 13.0], [1.74, 3.82, 13.14], [5.9, 3.82, 13.14], [7.64, 2.08, 15.62], [7.64, 5.56, 15.62], [2.06, 3.82, 15.76], [5.58, 3.82, 15.76], [3.82, 5.66, 15.9], [3.82, 1.98, 15.9], [0.0, 0.0, 16.97], [1.96, 3.82, 18.41], [5.68, 3.82, 18.41], [3.82, 5.73, 18.44], [3.82, 1.91, 18.44], [5.68, 7.64, 18.47], [1.96, 7.64, 18.47], [0.0, 3.82, 19.92], [3.82, 5.8, 20.99], [3.82, 1.84, 20.99], [5.58, 0.0, 21.12], [2.06, 0.0, 21.12], [0.0, 1.74, 21.27], [0.0, 5.9, 21.27], [5.9, 7.64, 23.74], [1.74, 7.64, 23.74], [7.64, 2.06, 23.89], [7.64, 5.58, 23.89], [1.84, 3.82, 24.02], [5.8, 3.82, 24.02], [3.82, 7.64, 25.14], [0.0, 2.02, 26.55], [0.0, 5.62, 26.54], [1.97, 3.82, 26.54], [5.68, 3.82, 26.54], [3.83, 5.66, 26.65], [3.82, 1.97, 26.66], [7.64, 7.64, 27.96], [2.02, 3.82, 29.14], [5.63, 3.82, 29.14], [3.82, 5.65, 29.48], [3.82, 1.99, 29.48], [5.53, 0.0, 29.23], [2.11, 7.64, 29.23], [3.82, 1.91, 48.67], [5.74, 0.0, 48.52], [3.82, 1.91, 46.71], [3.82, 7.64, 46.69], [5.73, 1.91, 46.7], [5.74, 0.0, 44.82], [3.82, 1.91, 44.68], [5.74, 7.64, 42.34], [3.83, 1.91, 42.19], [5.74, 7.64, 40.33], [5.74, 1.91, 40.33], [3.83, 7.64, 40.33], [3.83, 1.91, 38.46], [5.74, 7.64, 38.32], [3.82, 1.91, 35.93], [5.82, 7.64, 35.82], [3.82, 1.92, 34.06], [3.83, 7.64, 33.87], [5.71, 1.91, 33.95], [5.73, 0.01, 32.08], [0.01, 5.73, 32.05], [7.64, 1.91, 48.67], [1.92, 0.0, 48.52], [0.0, 1.91, 46.71], [0.0, 7.64, 46.69], [1.91, 1.91, 46.7], [1.91, 0.0, 44.82], [0.0, 1.91, 44.68], [1.91, 7.64, 42.34], [0.0, 1.91, 42.19], [1.91, 7.64, 40.33], [1.91, 1.91, 40.33], [0.0, 7.64, 40.33], [0.0, 1.91, 38.46], [1.91, 7.64, 38.32], [0.0, 1.91, 36.02], [1.83, 7.64, 35.82], [0.0, 1.91, 33.88], [0.0, 7.64, 34.02], [1.94, 1.91, 33.94], [1.91, 0.0, 32.09], [3.82, 5.71, 31.7], [3.82, 5.73, 48.67], [5.74, 3.82, 48.52], [3.82, 5.73, 46.71], [3.82, 3.82, 46.69], [5.73, 5.73, 46.7], [5.74, 3.82, 44.82], [3.82, 5.73, 44.68], [5.74, 3.82, 42.34], [3.83, 5.73, 42.19], [5.74, 3.82, 40.33], [5.74, 5.73, 40.33], [3.83, 3.82, 40.33], [3.83, 5.73, 38.46], [5.74, 3.82, 38.32], [3.83, 5.73, 35.93], [5.82, 3.83, 35.82], [3.82, 5.73, 34.04], [3.82, 3.82, 33.88], [5.71, 5.73, 33.94], [5.74, 3.82, 32.04], [0.0, 1.91, 32.05], [7.64, 5.73, 48.67], [1.92, 3.82, 48.52], [0.0, 5.73, 46.71], [0.0, 3.82, 46.69], [1.91, 5.73, 46.7], [1.91, 3.82, 44.82], [0.0, 5.73, 44.68], [1.91, 3.82, 42.34], [0.0, 5.73, 42.19], [1.91, 3.82, 40.33], [1.91, 5.73, 40.33], [0.0, 3.82, 40.33], [0.0, 5.73, 38.46], [1.91, 3.82, 38.32], [0.0, 5.73, 36.02], [1.83, 3.83, 35.82], [0.0, 5.73, 33.87], [0.01, 3.82, 34.01], [1.94, 5.73, 33.94], [1.91, 3.82, 32.05], [3.83, 1.93, 31.69]], "relaxed_positions_A": [[2.12, 3.82, 7.33], [5.52, 3.82, 7.33], [3.82, 5.73, 7.89], [3.82, 1.91, 7.9], [5.58, 7.64, 7.77], [2.06, 7.64, 7.77], [7.64, 3.82, 8.66], [3.82, 5.84, 10.42], [3.82, 1.8, 10.42], [5.81, 0.0, 10.31], [1.83, 7.64, 10.31], [0.0, 1.9, 10.31], [7.64, 5.74, 10.31], [3.82, 3.82, 11.8], [5.8, 0.0, 12.87], [1.84, 0.0, 12.87], [0.0, 1.76, 13.0], [0.0, 5.88, 13.0], [1.74, 3.82, 13.14], [5.9, 3.82, 13.14], [7.64, 2.08, 15.62], [7.64, 5.56, 15.62], [2.06, 3.82, 15.76], [5.58, 3.82, 15.76], [3.82, 5.66, 15.9], [3.82, 1.98, 15.9], [0.0, 0.0, 16.97], [1.96, 3.82, 18.41], [5.68, 3.82, 18.41], [3.82, 5.73, 18.44], [3.82, 1.91, 18.44], [5.68, 7.64, 18.47], [1.96, 7.64, 18.47], [0.0, 3.82, 19.92], [3.82, 5.8, 20.99], [3.82, 1.84, 20.99], [5.58, 0.0, 21.12], [2.06, 0.0, 21.12], [0.0, 1.74, 21.27], [0.0, 5.9, 21.27], [5.9, 7.64, 23.74], [1.74, 7.64, 23.74], [7.64, 2.06, 23.89], [7.64, 5.58, 23.89], [1.84, 3.82, 24.02], [5.8, 3.82, 24.02], [3.82, 7.64, 25.13], [0.0, 2.02, 26.55], [0.0, 5.63, 26.55], [1.96, 3.82, 26.54], [5.68, 3.82, 26.54], [3.82, 5.67, 26.66], [3.82, 1.98, 26.66], [7.64, 7.64, 27.97], [2.02, 3.82, 29.15], [5.63, 3.82, 29.15], [3.82, 5.66, 29.47], [3.82, 1.99, 29.47], [5.54, -0.0, 29.24], [2.11, 7.64, 29.24], [3.82, 1.91, 48.67], [5.74, 0.0, 48.52], [3.82, 1.91, 46.71], [3.82, 7.64, 46.7], [5.73, 1.91, 46.7], [5.73, 0.0, 44.83], [3.82, 1.91, 44.68], [5.73, 7.64, 42.34], [3.82, 1.91, 42.2], [5.73, 7.64, 40.33], [5.73, 1.91, 40.33], [3.82, 7.64, 40.33], [3.82, 1.91, 38.47], [5.73, 7.64, 38.32], [3.82, 1.91, 35.95], [5.82, 7.64, 35.83], [3.82, 1.91, 34.08], [3.82, 7.64, 33.89], [5.71, 1.91, 33.96], [5.73, -0.0, 32.09], [0.0, 5.73, 32.06], [7.64, 1.91, 48.67], [1.91, 0.0, 48.52], [0.0, 1.91, 46.71], [-0.0, 7.64, 46.7], [1.91, 1.91, 46.7], [1.91, 0.0, 44.83], [-0.0, 1.91, 44.68], [1.91, 7.64, 42.34], [0.0, 1.91, 42.2], [1.91, 7.64, 40.33], [1.91, 1.91, 40.33], [0.0, 7.64, 40.33], [0.0, 1.91, 38.47], [1.91, 7.64, 38.32], [0.0, 1.91, 36.03], [1.82, 7.64, 35.83], [0.0, 1.91, 33.88], [0.0, 7.64, 34.02], [1.94, 1.91, 33.96], [1.92, 0.0, 32.09], [3.82, 5.71, 31.68], [3.82, 5.73, 48.67], [5.74, 3.82, 48.52], [3.82, 5.73, 46.71], [3.82, 3.82, 46.7], [5.73, 5.73, 46.7], [5.73, 3.82, 44.83], [3.82, 5.73, 44.68], [5.73, 3.82, 42.34], [3.82, 5.73, 42.2], [5.73, 3.82, 40.33], [5.73, 5.73, 40.33], [3.82, 3.82, 40.33], [3.82, 5.73, 38.47], [5.73, 3.82, 38.32], [3.82, 5.73, 35.95], [5.82, 3.82, 35.83], [3.82, 5.73, 34.08], [3.82, 3.82, 33.89], [5.71, 5.73, 33.95], [5.74, 3.82, 32.05], [0.0, 1.91, 32.06], [7.64, 5.73, 48.67], [1.91, 3.82, 48.52], [0.0, 5.73, 46.71], [-0.0, 3.82, 46.7], [1.91, 5.73, 46.7], [1.91, 3.82, 44.83], [-0.0, 5.73, 44.68], [1.91, 3.82, 42.34], [0.0, 5.73, 42.2], [1.91, 3.82, 40.33], [1.91, 5.73, 40.33], [0.0, 3.82, 40.33], [0.0, 5.73, 38.47], [1.91, 3.82, 38.32], [0.0, 5.73, 36.04], [1.82, 3.82, 35.83], [0.0, 5.73, 33.88], [0.0, 3.82, 34.01], [1.94, 5.73, 33.95], [1.91, 3.82, 32.05], [3.82, 1.93, 31.68]], "largest_force_eV_per_A": 0.027}, "run_times": ["structure search with the learned potential PET-MAD and D3 (144 atoms): 336 s on 16 vCPUs (AMD EPYC).", "r²SCAN+rVV10 potentials and edges of a bulk crystal in our DFT code, 2 runs (7 to 40 atoms): 4 to 16 s each on 16 vCPUs (AMD EPYC).", "HSE06 band edges of a bulk crystal in our DFT code (40 atoms): 16 s on 60 vCPUs (AMD EPYC).", "HSE06 band edges of a bulk crystal in our DFT code (7 atoms): 5 s on 16 vCPUs (AMD EPYC).", "r²SCAN+rVV10 relaxation of a slab in our DFT code, 3 runs (60 to 144 atoms): 53 to 245 s each on 16 vCPUs (AMD EPYC).", "r²SCAN+rVV10 single point of a slab in our DFT code, 3 runs (60 to 144 atoms): 52 to 399 s each on 16 vCPUs (Intel Xeon)."]}